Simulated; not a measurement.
{"material": "Pnma GdAlO₃(100) on Fm-3m CsF(110)", "family": "junctions of semiconductors and insulators", "design": {"substrate": "CsF", "film": "GdAlO3", "fit": 1}, "method": "One abrupt interface between two stoichiometric slabs in vacuum, at 0 K, with the film strained to the substrate. Indices are on the axes of each space group's standard setting. Each crystal was relaxed beforehand in r²SCAN+rVV10 in VASP. The learned potential PET-MAD ranked its faces and endings, and with D3 chose the arrangement, and but for magnetic metals and some other magnets set the film's thinning and inner displacements and each slab's far face, which DFT holds as they are. r²SCAN+rVV10 in our DFT code (PAW, 480 eV, dipole correction) relaxed up to 6 Å on each side of the interface, and the same atoms of each slab alone, for up to three pairs of endings. The values are those of the pair with the highest work of separation less the cost of its two cuts, which is the potential's less what the bare slabs gain in DFT. Band edges are those of the unstrained bulk crystals in HSE06, plus any spin–orbit shift from r²SCAN in VASP, lined up by the atoms' potentials in each slab's middle, and followed to the interface along any field there.", "check_against_measurements": {"summary": "The valence offsets were compared with published measurements on 103 pairs, whatever face was measured, and the conduction offsets on 40, many of them derived from measured gaps. They were 0.91 and 0.93 eV off (root mean square). Half of the valence offsets were within 0.38 eV, but 19 missed by over 1 eV, and the worst by 3.9 eV. Sorted afterwards, those with a face that is said to be made neutral by a partly filled plane, or with a warning of a field, did no better than predicting no change, and those with a gap of over 6 eV were about 1.2 eV off. The work and the dipole are unchecked. About a fifth of the library was added after this comparison: most of its magnets, ordered alloys and semimetals, every crystal of over 24 atoms, and those with Pr, Nd or a noble gas.", "properties": {"valence offset": {"bar": "missed, with a mean error in a change of 0.92 eV, against a bar of 0.35 and 1.76 for predicting no change", "least_change_taken_as_resolved": "0.95 eV"}, "conduction offset": {"bar": "missed, with a mean error in a change of 0.70 eV, against a bar of 0.35 and 1.42 for predicting no change", "least_change_taken_as_resolved": "0.95 eV"}}}, "known_limit": "Where our DFT code holds a lanthanide's 4f shell in the core, it uses pslibrary's PAW files with an added f projector. That projector was set by agreement with VASP, so a repeat in VASP isn't wholly independent. Our DFT code often warns that a k-mesh, which is shifted off Γ, lacks the crystal's symmetry. For 107 bulk crystals with that warning, the HSE06 gaps were within 0.1 eV of VASP's. Its effect on the slabs is untested.", "warnings": ["The 4f electrons of Gd are held in the core, as for a trivalent atom, by pslibrary's PAW files with an added f projector that was set by agreement with VASP.", "Nothing tests how far the two crystals would react in time, or whether this interface could be grown. Other faces, endings or oxygen contents can give very different values."], "caution": "Some of these results are doubtful; see the notes after them.", "substrate": {"formula": "CsF", "space_group": "Fm-3m", "lattice_lengths_A": [5.951, 5.951, 5.951], "face": "(110)", "cells_in_the_ending": 1, "outer_planes_before_relaxing": "CsF, CsF at 2.1 Å", "on_the_relaxed_bare_face": "each element's outermost atom lies at a depth of 0.0 Å for Cs and 0.2 Å for F", "hse06_gap_eV": 7.35, "r2scan_rvv10_gap_without_spin_orbit_coupling_eV": 6.09, "spin_orbit_coupling_included": true, "bare_ionisation_energy_eV": 6.72, "bare_electron_affinity_eV": -0.63}, "film": {"formula": "GdAlO3", "space_group": "Pnma", "lattice_lengths_A": [5.278, 7.403, 5.214], "face": "(100)", "cells_in_the_ending": 1, "outer_planes_before_relaxing": "O₂, GdAl₂O₂ at 1.1 Å, Gd at 1.3 Å, O₂ at 2.3 Å", "on_the_relaxed_bare_face": "each element's outermost atom lies at a depth of 0.0 Å for O, 0.7 Å for Gd and 1.0 Å for Al", "note": "The lattice lengths are the unstrained crystal's, and the bare levels the strained film's.", "hse06_gap_eV": 6.84, "r2scan_rvv10_gap_without_spin_orbit_coupling_eV": 5.81, "spin_orbit_coupling_included": true, "bare_ionisation_energy_eV": 7.75, "bare_electron_affinity_eV": 0.92}, "fit": "2 cells of GdAlO₃(100) on 3 of CsF(110), with [010] along [1-1-2], in 75.1 Å² and 194 atoms; the film is strained by −1.2% and −1.6% in the plane and +1.6% along its normal", "values": {"valence_offset_eV": 1.48, "conduction_offset_eV": 0.98, "work_of_separation_J_per_m2": 0.94, "shortest_distance_across_A": 2.16, "interface_dipole_eV": 2.52, "alignment": "staggered (type II), with the lower conduction edge in CsF and the higher valence edge in GdAlO₃"}, "standard_errors": {}, "definitions": {"valence_offset_eV": "The film's valence edge less the substrate's.", "conduction_offset_eV": "The film's conduction edge less the substrate's.", "work_of_separation_J_per_m2": "The energy to part the interface into two relaxed slabs, with the film still strained.", "shortest_distance_across_A": "The shortest distance between an atom of the substrate and one of the film.", "interface_dipole_eV": "How far joining raises the film's levels against the substrate's, from where a common vacuum level puts them."}, "search": ["the learned potential PET-MAD, with D3's dispersion, relaxed 32 placings, and has a work of separation of 0.98 J/m² for this one", "CsF ends, before relaxing and in one cell of its face, in CsF, CsF at 2.1 Å", "GdAlO₃ ends, before relaxing and in one cell of its face, in O₂, GdAl₂O₂ at 1.1 Å, Gd at 1.3 Å, O₂ at 2.3 Å", "the potential has no spin, and was given Y in place of Gd"], "other_endings": [], "bonding": "shortest distance across 2.16 Å (Gd–F, the film's atom first); contacts within 1.17 times their covalent radii and 0.7 Å of both atoms' shortest: Gd–F 2.7 per nm² at 2.16–2.19 Å, O–Cs 9.3 per nm² at 2.92–3.53 Å, Al–Cs 1.3 per nm² at 3.51 Å", "structure": {"cell_A": [[4.208, 5.951, 0.0], [-8.416, 5.951, 0.0], [0.0, 0.0, 50.4]], "symbols": "Cs F Cs F Cs F Cs F Cs F Cs F Cs F Cs F Cs F Cs F Cs F Cs F Cs F Cs F Cs F Cs F Cs F Cs F Cs F Cs F Cs F Cs F Cs F Cs F Cs F Cs F Cs F O O Gd O Al Al O Gd O O O O Gd O Al Al O Gd O O O O Gd O Al Al O Gd O O O O Gd O Al Al O Gd O O O O Gd O Al Al O Gd O O O O Gd O Al Al O Gd O O O O Gd O Al Al O Gd O O O O Gd O Al Al O Gd O O O O Gd O Al Al O Gd O O O O Gd O Al Al O Gd O O O O Gd O Al Al O Gd O O O O Gd O Al Al O Gd O O O O Gd O Al Al O Gd O O O O Gd O Al Al O Gd O O", "substrate_atoms": 54, "positions_from_the_learned_potential_A": [[-4.21, 5.95, 6.58], [-4.2, 2.97, 6.78], [-2.09, 8.93, 8.69], [-2.11, 5.96, 8.54], [-4.22, 5.95, 10.79], [-4.2, 8.93, 10.84], [-2.1, 8.93, 12.92], [-2.1, 5.95, 12.92], [-4.21, 5.95, 15.02], [-4.21, 8.93, 15.02], [-2.1, 8.93, 17.13], [-6.31, 5.95, 17.13], [-4.25, 5.98, 19.24], [-4.1, 8.94, 19.42], [-2.12, 8.84, 21.52], [-2.22, 5.96, 21.37], [-4.12, 5.67, 23.66], [2.43, 4.45, 24.41], [-0.0, 0.0, 6.58], [-4.2, 8.92, 6.78], [-6.3, 8.93, 8.69], [-6.32, 5.96, 8.54], [4.19, 5.95, 10.79], [0.0, 2.97, 10.84], [2.1, 2.98, 12.92], [-6.31, 5.95, 12.92], [0.0, 0.0, 15.02], [0.0, 2.98, 15.02], [2.1, 2.98, 17.13], [2.1, 5.95, 17.13], [-8.32, 5.96, 19.28], [0.06, 2.97, 19.26], [-6.15, 9.04, 21.54], [-6.16, 5.86, 21.56], [0.08, 0.53, 23.47], [-0.13, 3.19, 22.82], [-0.0, 5.95, 6.58], [0.01, 2.97, 6.78], [-2.09, 2.98, 8.69], [2.1, 5.96, 8.54], [-0.01, 5.95, 10.79], [-4.2, 2.97, 10.84], [-2.1, 2.98, 12.92], [2.1, 5.95, 12.92], [0.0, 5.95, 15.02], [0.0, 8.93, 15.02], [-2.1, 2.98, 17.13], [-2.1, 5.95, 17.13], [-0.01, 5.91, 19.24], [-0.22, 8.92, 19.34], [-2.16, 3.01, 21.1], [2.18, 6.03, 21.24], [0.14, 5.85, 23.37], [-2.05, 7.54, 24.57], [-0.98, 8.82, 43.82], [-2.94, 6.04, 43.82], [-3.41, 3.99, 43.18], [0.55, 5.66, 43.11], [0.0, 3.92, 42.82], [2.0, 6.75, 42.82], [-5.25, 5.29, 42.91], [-1.23, 6.92, 42.72], [0.89, 8.0, 41.85], [-1.55, 4.55, 41.85], [-1.59, 9.03, 41.26], [-3.35, 6.55, 41.26], [-1.3, 2.5, 40.55], [-0.86, 6.65, 40.36], [-2.25, 5.42, 40.25], [-0.16, 8.37, 40.25], [-3.66, 4.17, 40.16], [-3.27, 8.36, 39.91], [1.26, 7.78, 39.12], [-1.22, 4.28, 39.12], [-1.2, 8.74, 38.65], [-2.94, 6.28, 38.65], [-3.26, 3.89, 37.84], [0.53, 5.66, 37.67], [-0.16, 3.93, 37.56], [1.94, 6.9, 37.56], [-5.06, 5.17, 37.46], [-1.26, 6.94, 37.29], [0.88, 8.02, 36.44], [-1.59, 4.55, 36.44], [-1.59, 9.01, 36.0], [-3.32, 6.53, 36.0], [-1.26, 2.48, 35.16], [-0.85, 6.66, 34.98], [-2.26, 5.41, 34.88], [-0.16, 8.39, 34.88], [-3.68, 4.17, 34.78], [-3.26, 8.35, 34.61], [1.27, 7.77, 33.76], [-1.2, 4.29, 33.76], [-1.2, 8.76, 33.32], [-2.94, 6.28, 33.32], [-3.26, 3.89, 32.48], [0.53, 5.66, 32.3], [-0.16, 3.93, 32.2], [1.94, 6.9, 32.2], [-5.06, 5.17, 32.1], [-1.26, 6.94, 31.92], [0.89, 8.04, 31.12], [-1.59, 4.54, 31.11], [-1.57, 9.0, 30.64], [-3.31, 6.55, 30.64], [-1.26, 2.47, 29.87], [-0.85, 6.65, 29.63], [-2.26, 5.41, 29.51], [-0.15, 8.39, 29.52], [-3.66, 4.17, 29.41], [-3.24, 8.35, 29.22], [1.29, 7.74, 28.5], [-1.17, 4.26, 28.49], [-1.2, 8.76, 27.91], [-2.96, 6.29, 27.92], [-3.26, 3.88, 27.09], [0.67, 5.57, 26.84], [-0.31, 3.94, 26.91], [1.9, 7.03, 26.93], [-5.01, 5.13, 26.63], [-1.2, 6.92, 26.46], [0.73, 7.97, 25.89], [-1.61, 4.75, 25.9], [3.23, 5.84, 43.82], [1.27, 3.07, 43.82], [-7.62, 6.97, 43.18], [-3.66, 8.63, 43.11], [-4.21, 6.9, 42.82], [-2.21, 9.73, 42.82], [-1.04, 2.32, 42.91], [-5.44, 9.89, 42.72], [-3.31, 10.98, 41.85], [-5.76, 7.52, 41.85], [2.62, 6.06, 41.26], [0.86, 3.57, 41.26], [-5.51, 5.48, 40.55], [-5.07, 9.63, 40.36], [-6.46, 8.4, 40.25], [-4.37, 11.35, 40.25], [0.55, 1.19, 40.16], [0.93, 5.38, 39.91], [-2.95, 10.75, 39.12], [-5.42, 7.25, 39.12], [3.0, 5.76, 38.65], [1.27, 3.31, 38.65], [-7.47, 6.87, 37.84], [-3.68, 8.63, 37.67], [-4.37, 6.9, 37.56], [-2.26, 9.88, 37.56], [-0.85, 2.19, 37.46], [-5.47, 9.91, 37.29], [-3.32, 11.0, 36.44], [-5.79, 7.52, 36.44], [2.62, 6.04, 36.0], [0.88, 3.56, 36.0], [-5.47, 5.45, 35.16], [-5.06, 9.63, 34.98], [-6.47, 8.39, 34.88], [-4.37, 11.36, 34.88], [0.53, 1.19, 34.78], [0.95, 5.38, 34.61], [-2.94, 10.74, 33.76], [-5.41, 7.27, 33.76], [3.01, 5.78, 33.32], [1.27, 3.3, 33.32], [-7.47, 6.87, 32.48], [-3.68, 8.63, 32.3], [-4.37, 6.9, 32.2], [-2.26, 9.88, 32.2], [-0.85, 2.19, 32.1], [-5.47, 9.91, 31.92], [-3.32, 11.02, 31.12], [-5.8, 7.52, 31.11], [2.63, 6.03, 30.62], [0.89, 3.57, 30.62], [-5.45, 5.44, 29.87], [-5.08, 9.64, 29.64], [-6.48, 8.39, 29.51], [-4.37, 11.37, 29.51], [0.53, 1.21, 29.4], [0.98, 5.34, 29.17], [-2.91, 10.74, 28.52], [-5.41, 7.23, 28.51], [3.01, 5.77, 27.86], [1.26, 3.29, 27.86], [-7.48, 6.89, 27.1], [-3.55, 8.56, 26.94], [-4.51, 6.9, 26.98], [-2.31, 10.02, 26.96], [-0.83, 2.17, 26.6], [-5.36, 9.82, 26.37], [-3.43, 10.96, 25.91], [-5.74, 7.62, 25.87]], "relaxed_positions_A": [[-4.21, 5.95, 6.58], [-4.2, 2.97, 6.78], [-2.09, 8.93, 8.69], [-2.11, 5.96, 8.54], [-4.22, 5.95, 10.79], [-4.2, 8.93, 10.84], [-2.1, 8.93, 12.92], [-2.1, 5.95, 12.92], [-4.21, 5.95, 15.02], [-4.21, 8.93, 15.02], [-2.1, 8.93, 17.13], [-6.31, 5.95, 17.13], [-4.23, 5.97, 19.23], [-4.09, 8.93, 19.35], [-2.12, 8.84, 21.52], [-2.22, 5.97, 21.34], [-4.18, 5.77, 23.64], [2.46, 4.44, 24.32], [-0.0, 0.0, 6.58], [-4.2, 8.92, 6.78], [-6.3, 8.93, 8.69], [-6.32, 5.96, 8.54], [4.19, 5.95, 10.79], [0.0, 2.97, 10.84], [2.1, 2.98, 12.92], [-6.31, 5.95, 12.92], [0.0, 0.0, 15.02], [0.0, 2.98, 15.02], [2.1, 2.98, 17.13], [2.1, 5.95, 17.13], [-8.32, 5.98, 19.27], [0.03, 2.97, 19.24], [-6.1, 9.05, 21.53], [-6.15, 5.86, 21.47], [0.12, 0.49, 23.4], [-0.06, 3.16, 22.78], [-0.0, 5.95, 6.58], [0.01, 2.97, 6.78], [-2.09, 2.98, 8.69], [2.1, 5.96, 8.54], [-0.01, 5.95, 10.79], [-4.2, 2.97, 10.84], [-2.1, 2.98, 12.92], [2.1, 5.95, 12.92], [0.0, 5.95, 15.02], [0.0, 8.93, 15.02], [-2.1, 2.98, 17.13], [-2.1, 5.95, 17.13], [-0.01, 5.91, 19.26], [-0.18, 8.91, 19.31], [-2.2, 3.0, 21.23], [2.19, 6.02, 21.21], [0.14, 5.83, 23.35], [-2.04, 7.54, 24.47], [-0.98, 8.82, 43.82], [-2.94, 6.04, 43.82], [-3.41, 3.99, 43.18], [0.54, 5.66, 43.11], [-0.0, 3.92, 42.82], [2.0, 6.75, 42.82], [-5.25, 5.29, 42.91], [-1.23, 6.91, 42.72], [0.89, 8.0, 41.84], [-1.55, 4.54, 41.84], [-1.59, 9.03, 41.25], [-3.35, 6.54, 41.25], [-1.31, 2.5, 40.54], [-0.86, 6.65, 40.36], [-2.25, 5.42, 40.24], [-0.16, 8.37, 40.24], [-3.66, 4.16, 40.15], [-3.28, 8.36, 39.91], [1.25, 7.77, 39.12], [-1.22, 4.28, 39.12], [-1.21, 8.74, 38.64], [-2.94, 6.28, 38.65], [-3.26, 3.89, 37.84], [0.53, 5.66, 37.66], [-0.16, 3.92, 37.56], [1.94, 6.9, 37.56], [-5.06, 5.17, 37.46], [-1.27, 6.94, 37.28], [0.88, 8.02, 36.44], [-1.59, 4.55, 36.44], [-1.59, 9.01, 36.0], [-3.33, 6.53, 36.0], [-1.27, 2.47, 35.16], [-0.85, 6.66, 34.98], [-2.26, 5.41, 34.88], [-0.16, 8.39, 34.88], [-3.68, 4.17, 34.77], [-3.26, 8.35, 34.6], [1.27, 7.76, 33.76], [-1.2, 4.29, 33.76], [-1.2, 8.76, 33.32], [-2.94, 6.28, 33.32], [-3.26, 3.89, 32.47], [0.53, 5.66, 32.3], [-0.16, 3.92, 32.2], [1.94, 6.9, 32.2], [-5.06, 5.17, 32.09], [-1.27, 6.94, 31.92], [0.89, 8.01, 31.08], [-1.56, 4.54, 31.08], [-1.55, 9.01, 30.63], [-3.31, 6.52, 30.63], [-1.26, 2.47, 29.83], [-0.89, 6.67, 29.58], [-2.26, 5.41, 29.49], [-0.16, 8.38, 29.5], [-3.62, 4.14, 29.42], [-3.25, 8.35, 29.21], [1.25, 7.74, 28.43], [-1.18, 4.3, 28.43], [-1.21, 8.8, 27.89], [-3.01, 6.27, 27.91], [-3.26, 3.88, 27.05], [0.7, 5.54, 26.75], [-0.32, 3.95, 26.86], [1.88, 7.03, 26.87], [-5.04, 5.15, 26.6], [-1.22, 6.93, 26.41], [0.72, 7.95, 25.82], [-1.6, 4.76, 25.83], [3.23, 5.84, 43.82], [1.27, 3.07, 43.82], [-7.62, 6.97, 43.18], [-3.66, 8.63, 43.11], [-4.21, 6.9, 42.82], [-2.21, 9.73, 42.82], [-1.04, 2.31, 42.91], [-5.44, 9.89, 42.72], [-3.32, 10.98, 41.84], [-5.76, 7.52, 41.84], [2.61, 6.06, 41.25], [0.86, 3.57, 41.25], [-5.51, 5.48, 40.54], [-5.07, 9.62, 40.36], [-6.46, 8.39, 40.24], [-4.37, 11.35, 40.24], [0.55, 1.19, 40.15], [0.93, 5.38, 39.91], [-2.95, 10.75, 39.12], [-5.43, 7.25, 39.12], [3.0, 5.76, 38.64], [1.27, 3.3, 38.65], [-7.47, 6.86, 37.84], [-3.68, 8.63, 37.66], [-4.37, 6.9, 37.56], [-2.27, 9.87, 37.56], [-0.85, 2.19, 37.46], [-5.47, 9.91, 37.28], [-3.33, 11.0, 36.44], [-5.8, 7.52, 36.44], [2.62, 6.04, 36.0], [0.88, 3.56, 36.0], [-5.47, 5.45, 35.16], [-5.06, 9.63, 34.98], [-6.47, 8.39, 34.88], [-4.37, 11.36, 34.88], [0.53, 1.19, 34.77], [0.94, 5.38, 34.6], [-2.94, 10.74, 33.76], [-5.41, 7.27, 33.76], [3.0, 5.78, 33.32], [1.27, 3.3, 33.32], [-7.47, 6.86, 32.47], [-3.68, 8.63, 32.3], [-4.37, 6.9, 32.2], [-2.27, 9.87, 32.2], [-0.85, 2.19, 32.09], [-5.47, 9.91, 31.92], [-3.31, 10.98, 31.08], [-5.77, 7.52, 31.08], [2.64, 6.03, 30.62], [0.89, 3.55, 30.62], [-5.45, 5.43, 29.83], [-5.12, 9.66, 29.58], [-6.48, 8.39, 29.5], [-4.37, 11.37, 29.49], [0.55, 1.19, 29.41], [0.98, 5.34, 29.15], [-2.95, 10.74, 28.46], [-5.42, 7.27, 28.46], [3.0, 5.81, 27.84], [1.22, 3.29, 27.84], [-7.49, 6.89, 27.07], [-3.51, 8.52, 26.86], [-4.51, 6.91, 26.95], [-2.32, 10.01, 26.92], [-0.87, 2.19, 26.57], [-5.38, 9.82, 26.32], [-3.44, 10.93, 25.84], [-5.73, 7.63, 25.81]], "largest_force_eV_per_A": 0.037}, "notes_on_the_results": {"warnings": ["In the slab of GdAlO₃, the elements' potentials have shifted from the bulk's by amounts that differ by 0.39 eV, and their mean places its edges.", "The joined cell has rearranged, moving an atom of F in CsF by 2.7 Å, and another search could end elsewhere."]}, "run_times": ["structure search with the learned potential PET-MAD and D3 (194 atoms): 601 s on 16 vCPUs (AMD EPYC).", "r²SCAN+rVV10 potentials and edges of a bulk crystal in our DFT code (2 atoms): 6 s on 16 vCPUs (AMD EPYC).", "HSE06 band edges of a bulk crystal in our DFT code (2 atoms): 6 s on 16 vCPUs (AMD EPYC).", "r²SCAN+rVV10 potentials and edges of a bulk crystal in our DFT code (20 atoms): 5 s on 16 vCPUs (AMD EPYC).", "HSE06 band edges of a bulk crystal in our DFT code (20 atoms): 28 s on 16 vCPUs (AMD EPYC).", "r²SCAN+rVV10 relaxation of a slab in our DFT code, 2 runs (140 to 194 atoms): 232 to 1,419 s each on 16 vCPUs (AMD EPYC).", "r²SCAN+rVV10 single point of a slab in our DFT code, 2 runs (140 to 194 atoms): 216 to 1,007 s each on 16 vCPUs (AMD EPYC).", "r²SCAN+rVV10 relaxation of a slab in our DFT code (54 atoms): 42 s on 16 vCPUs (AMD EPYC).", "r²SCAN+rVV10 single point of a slab in our DFT code (54 atoms): 55 s on 16 vCPUs (AMD EPYC)."]}